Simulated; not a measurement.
{"series": "Reactions of WH3(O)Cl in the gas: exchange at W–Cl", "what_changes": "the other molecule", "about": "These values are gathered from the members' own records, and the series may have further members that aren't given here. A pair of members is compared in the methods that have both. The methods disagree on it if two put it in opposite orders, each by more than any stated margin, and it's otherwise too close to tell if one is within that margin. Signs are counted likewise. A percentage is null where the mean size is within the margin. Agreement between methods doesn't show that they're right.", "quantities": [{"quantity": "the reaction's enthalpy at 298 K, in kJ/mol", "methods_and_checks": ["Single points in def2-TZVPD in PySCF, on ωB97X-D3(BJ) structures (or in a few cases ωB97X-V's) that the learned potential OrbMol-v2 proposed, with harmonic thermal terms. Each is one reaction of free molecules in the gas, which was listed by rule, and the pair may react faster in another way. Against measurements on small molecules, ωB97M-V missed three of our five marks. Its reaction enthalpies are off by 7 kJ/mol on average (8%) in 27 cases with no transition metal, which passed, and by 20 (24%) in 14 with one, which missed. Its 16 rates of abstraction are off threefold on average, which passed. Its 12 other rates are off twentyfold, and their changes between like cases by 106%, which missed. The worst are its only two of transition metals: Ti(NMe2)4 with NH3 is ten million times too slow, for no known reason, and Fe(CO)4 with H2, which changes spin, 20,000 times too fast. Its 20 activation energies are off by 7 kJ/mol (42%), which missed. In that order CCSD(T), which lacks that Ti case, is off by 6%, 16%, elevenfold, eightfold and 21%. Four more cases have no calculated rate. Nearly all the rates are of silanes and germanes, and none is of Mo, W, Ru, Rh or Ir, nor of an exchange between centres, a silylation, an addition to an oxo or a transfer of O."], "members": [{"member": "WH3(O)Cl + AlH3 → WH4(O) + AlH2Cl", "note": "Its own record has doubts.", "ωB97M-V": 28.6, "PW6B95-D3(BJ)": 33.3, "PBE0-D3(BJ)": 33.1, "r²SCAN-D4": 34.7}, {"member": "WH3(O)Cl + BH3 → WH4(O) + BH2Cl", "note": "Its own record has doubts.", "ωB97M-V": 92.9, "PW6B95-D3(BJ)": 95.0, "PBE0-D3(BJ)": 93.4, "r²SCAN-D4": 98.7}, {"member": "WH3(O)Cl + H2 → WH4(O) + HCl", "ωB97M-V": 179.4, "PW6B95-D3(BJ)": 186.6, "PBE0-D3(BJ)": 182.7, "r²SCAN-D4": 193.8}, {"member": "WH3(O)Cl + SiH4 → WH4(O) + SiH3Cl", "ωB97M-V": 104.9, "PW6B95-D3(BJ)": 110.6, "PBE0-D3(BJ)": 109.5, "r²SCAN-D4": 114.8}], "agreement": {"margin": 4.0, "all methods": {"on_each_member's_sign": {"agree": 4, "disagree": 0}, "on_each_pair's_order": {"agree": 6, "disagree": 0}}, "PW6B95-D3(BJ) against ωB97M-V": {"on_each_member's_sign": {"agree": 4, "disagree": 0}, "on_each_pair's_order": {"agree": 6, "disagree": 0}, "mean_difference": 4.92, "mean_absolute_difference_as_percent_of_the_mean_size": 4.9, "mean_absolute_difference_in_changes_between_members_as_percent_of_their_mean_size": 3.5}, "PBE0-D3(BJ) against ωB97M-V": {"on_each_member's_sign": {"agree": 4, "disagree": 0}, "on_each_pair's_order": {"agree": 6, "disagree": 0}, "mean_difference": 3.22, "mean_absolute_difference_as_percent_of_the_mean_size": 3.2, "mean_absolute_difference_in_changes_between_members_as_percent_of_their_mean_size": 2.9}, "r²SCAN-D4 against ωB97M-V": {"on_each_member's_sign": {"agree": 4, "disagree": 0}, "on_each_pair's_order": {"agree": 6, "disagree": 0}, "mean_difference": 9.05, "mean_absolute_difference_as_percent_of_the_mean_size": 8.9, "mean_absolute_difference_in_changes_between_members_as_percent_of_their_mean_size": 6.4}}}]}